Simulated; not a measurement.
{"series": "Adsorption of Sn(NMe2)4 on layered materials", "what_changes": "the material", "about": "These values are gathered from the members' own records, and the series may have further members that aren't given here. A pair of members is compared in the methods that have both. The methods disagree on it if two put it in opposite orders, each by more than any stated margin, and it's otherwise too close to tell if one is within that margin. Signs are counted likewise. A percentage is null where the mean size is within the margin. Agreement between methods doesn't show that they're right.", "quantities": [{"quantity": "adsorption energy, in eV", "methods_and_checks": ["Plane-wave PAW DFT, with one adsorbate in a periodic slab's cell. A learned potential proposed the poses, r²SCAN+rVV10 relaxed the best, and the other functionals took its lowest structure, which they relaxed again on metals and left as it was elsewhere, so another form may be lower in them. Each value is for the lowest structure found in which the adsorbate stays whole, counted from the clean slab and the free adsorbate, and is negative for binding. A member that reacted in every start, or in effect in its lowest structure, is missing. Reactions weren't searched for and no barrier was calculated, so a member with no remark on a lower product may be only metastable too. Members can also differ in their cell, as each one's coverage shows, and unlike surfaces in their slab's thickness and in how fully they're ended."], "members": [{"member": "a free sheet of graphene", "note": "0.8 per nm²; no bond to the surface; its class is unchecked against measurements", "r²SCAN+rVV10": -0.7, "rev-vdW-DF2": -0.66, "RPBE-D3": -0.67}, {"member": "a free monolayer of h-BN", "note": "0.7 per nm²; no bond to the surface; its class is unchecked against measurements", "r²SCAN+rVV10": -0.65, "rev-vdW-DF2": -0.61, "RPBE-D3": -0.62, "HSE06-D3": -0.71, "ωB97M-V": -0.8}, {"member": "a free monolayer of MoS₂", "note": "0.7 per nm²; no bond to the surface; its class is unchecked against measurements", "r²SCAN+rVV10": -0.75, "rev-vdW-DF2": -0.72, "RPBE-D3": -0.82, "HSE06-D3": -1.06, "ωB97M-V": -0.93}, {"member": "a free monolayer of WS₂", "note": "0.7 per nm²; no bond to the surface; its class is unchecked against measurements", "r²SCAN+rVV10": -0.73, "rev-vdW-DF2": -0.7, "RPBE-D3": -0.84, "HSE06-D3": -1.1, "ωB97M-V": -0.92}, {"member": "a free monolayer of WSe₂", "note": "0.7 per nm²; no bond to the surface; its class is unchecked against measurements", "r²SCAN+rVV10": -0.72, "rev-vdW-DF2": -0.65, "RPBE-D3": -0.86, "HSE06-D3": -1.13, "ωB97M-V": -0.91}], "agreement": {"margin": 0.05, "all methods": {"on_each_member's_sign": {"agree": 5, "disagree": 0}, "on_each_pair's_order": {"agree": 2, "disagree": 1, "too_close_to_tell": 7}}, "rev-vdW-DF2 against r²SCAN+rVV10": {"on_each_member's_sign": {"agree": 5, "disagree": 0}, "on_each_pair's_order": {"agree": 2, "disagree": 0, "too_close_to_tell": 8}, "mean_difference": 0.042, "mean_absolute_difference_as_percent_of_the_mean_size": 5.9, "mean_absolute_difference_in_changes_between_members_as_percent_of_their_mean_size": null}, "RPBE-D3 against r²SCAN+rVV10": {"on_each_member's_sign": {"agree": 5, "disagree": 0}, "on_each_pair's_order": {"agree": 3, "disagree": 0, "too_close_to_tell": 7}, "mean_difference": -0.052, "mean_absolute_difference_as_percent_of_the_mean_size": 10.7, "mean_absolute_difference_in_changes_between_members_as_percent_of_their_mean_size": null}, "HSE06-D3 against r²SCAN+rVV10": {"on_each_member's_sign": {"agree": 4, "disagree": 0}, "on_each_pair's_order": {"agree": 3, "disagree": 0, "too_close_to_tell": 3}, "mean_difference": -0.287, "mean_absolute_difference_as_percent_of_the_mean_size": 40.4, "mean_absolute_difference_in_changes_between_members_as_percent_of_their_mean_size": 358.1}, "ωB97M-V against r²SCAN+rVV10": {"on_each_member's_sign": {"agree": 4, "disagree": 0}, "on_each_pair's_order": {"agree": 3, "disagree": 0, "too_close_to_tell": 3}, "mean_difference": -0.178, "mean_absolute_difference_as_percent_of_the_mean_size": 24.9, "mean_absolute_difference_in_changes_between_members_as_percent_of_their_mean_size": 41.9}}}]}